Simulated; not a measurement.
{"formula": "Fr2MnTe2", "space_group": "Ibam", "property": "effective masses", "method": {"name": "r²SCAN+rVV10 without spin–orbit coupling or phonons, as the bare bands' conductivity masses, averaged over each edge's carriers at 300 K", "program": "The DFT code and BoltzTraP2 26.3.1"}, "notes": ["A carrier's mass is the harmonic mean over directions.", "The distance to the next band is the least at one k-point, among the states within 0.1 eV of the edge.", "Spin–orbit coupling on its heavy atoms can change the masses markedly.", "The moments are held in their order, which a real crystal may have lost at 300 K. Another order, even of nearly the same energy, can halve or double a heavy mass.", "Values are capped at 50 mₑ. A heavier mass is only rough, and the interpolation's noise can make it far too light.", "Coordinates of k are in the reciprocal axes of the conventional cell.", "The remaining notes are on the crystal's structure and ground state.", "Nearly all the compounds of Fr from which the hull is built are copies of like elements' compounds, so a missing competing phase is likelier than usual.", "Without a U, the gap in r²SCAN+rVV10 of a compound with moments on an open d shell can be several times too narrow.", "With spin–orbit coupling a gap in r²SCAN+rVV10 is usually too narrow, so it needn't be nearer the real one than the gap without.", "r²SCAN+rVV10 can choose the wrong magnetic order, or give one to a crystal that really has none."], "caution": "Some of these results are doubtful; see the notes after them.", "values": {"electron_mass_mₑ": 0.31, "electron_masses_by_direction_mₑ": {"along a": 0.31, "along b": 0.32, "along c": 0.32}, "electron_density_of_states_mass_mₑ": 0.3, "effective_density_of_conduction_states_at_300_K_per_cm3": 4.1e+18, "conduction_bottom_at": "Γ", "distance_to_the_next_conduction_band_of_its_spin_eV": 0.38, "hole_mass_mₑ": 4.4, "hole_masses_by_direction_mₑ": {"along c": 2.9, "along a": 3.1, "along b": "over 50"}, "hole_density_of_states_mass_mₑ": 6.1, "effective_density_of_valence_states_at_300_K_per_cm3": 3.7e+20, "valence_top_at": "near k = (0, 0, 0.44)", "distance_to_the_next_valence_band_of_its_spin_eV": 0.04}, "structure": {"cell": {"a": 8.026, "b": 15.49, "c": 7.142}, "sites": [["Fr", "8j", 0.1666, 0.3527, 0], ["Mn", "4a", 0, 0, 0.25], ["Te", "8j", 0.1796, 0.0983, 0]], "relaxed_in": "r²SCAN+rVV10", "starting_structure": "a guess, made by putting other elements into another crystal's structure, with its cell estimated from like compounds, by learned potentials and a fit to DFT's volumes"}, "ground_state": {"method": "r²SCAN+rVV10", "program": "dft", "energy_above_hull_meV_per_atom": 0, "magnetic_order": "antiferromagnetic"}, "notes_on_the_results": {"notes": ["Holes, whose edge lies at a point near k = (0, 0, 0.44): 2.91 mₑ along c, 3.06 along a and 85 along b, with a harmonic mean of 4.40. Their density-of-states mass, with all bands and valleys, is 6.06 mₑ. At the edge's own wavevector, the next band of its spin lies 0.13 eV lower. Among the states within 0.1 eV of the edge, that vertical distance falls to about 0.04 eV.", "HSE06 puts the valence top at zone-boundary point k = (0, 0.5, 0.5), so the holes' masses may differ from these."], "on_the_method": {"known_error": "We have no test on magnets or on bands as narrow as its holes', whose masses depend strongly on the functional, and whose real carriers often hop as small polarons."}}, "run_times": {"this_property": ["r²SCAN+rVV10 single point with band energies, 7 runs (10 atoms, 96 k-points, spin-polarised): from 73 s (bands at 30 k-points) to 5.9 min (bands at 320 k-points) on 16 vCPUs (Intel Xeon), summing to 21 min.", "BoltzTraP2, band interpolation and Boltzmann transport (10 atoms, 12 bands, 274 irreducible k-points): 11 s on 4 vCPUs (Intel Xeon).", "Together these used 5.7 vCPU-hours."]}}